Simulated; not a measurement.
{"title": "Diffusion of B through Rh, as an interstitial", "series": ["B in elemental metals, between the sites", "Light impurities in Rh, between the sites"], "method": "Plane-wave PAW DFT in VASP 6.6.1, in a neutral periodic cell of the ideal crystal, of fixed size, with no spin–orbit coupling. The supercells have no spin, though PBEsol tested the guest's main structures for a moment. The learned potentials PET-OMat-S 1.0 and PET-MAD-S 1.6 proposed structures and shaped the optimiser's steps, and give none of the values. r²SCAN relaxed them with quicker settings: a coarse 2×2×2 k-mesh, a smearing of 0.2 eV, a cutoff of 400 eV, and softer PAW datasets, some with fewer semicore shells. Those also gave the guest's force constants, by central differences with the host held still. Its final energies are single points at 500 eV, with the recommended or harder datasets, on a 5×5×5 mesh in the coarse mesh's density (Harris's energy), extrapolated from a smearing of 0.1 eV to none. For those each structure was given any symmetry that it had within 0.1 Å, and stretched to those datasets' lattice, which was relaxed at 800 eV. r²SCAN+rVV10, PBEsol and RPBE gave single points at those structures on the coarse mesh, stretched to each one's own lattice (for r²SCAN+rVV10 only to first order, by the pressure), and take r²SCAN's correction for the mesh and its force constants. Each relaxed its own gases and elements.", "search": "Between them the potentials found 6 forms and tried 27 paths. r²SCAN's runs on those that could matter numbered 4 for single points, 1 for relaxations and 1 for searches for saddles. Each new saddle that converged was followed down to its ends. Twenty random cases were searched again, harder and from another seed but with the same potentials. They gave no path that was over 0.02 eV (1%) lower. The guest may push out a host atom that stays near, but the crystal has no other defect. In a real film, grain boundaries are often much faster than the lattice.", "definitions": "A migration barrier is the highest saddle of the lowest path found on which the guest can travel without end in those directions, over its lowest form. Directions are on the conventional cell's three axes. The diffusivity is a lone interstitial's, from harmonic transition-state theory for each hop found, summed over the crystal's network of them. It counts only the guest's own vibrations, and leaves out the host's, tunnelling, recrossing, expansion, melting and changes of phase. The theory fails where a barrier is under a few kT, and an error of 0.1 eV is 0.75 decades at 400 °C. The activation energy and D₀ are those of the tangent to ln D against 1/kT. The permeability is the interstitials' steady flux times a film's thickness, with 1 bar of each named gas on one side and no guest on the other. It assumes a dilute solution, surfaces in equilibrium with the gases, and that no compound of the guest forms, so under a reactive gas it's only a coefficient, to be scaled down to the guest's real activity. A relaxation volume is the defect's swelling of the crystal at a fixed shape: the rise in the cell's pressure times its volume, over the bulk modulus for an even scaling of the perfect crystal. A free crystal's can differ much where the crystal is anisotropic or its atoms shift under pressure, and a small one even in sign. The strain energy is roughly what the even swelling would release, and hasn't been taken off.", "known_errors": "The main method was set against measurements of B, C, N or O in metals, few of which are the metals of chips: 17 activation energies were off by 11% on average (0.16 eV, at worst 0.59, and 8 too high), and their changes between hosts by 43%, with the right sign in 26 of the 27 large ones; 14 diffusivities were off by 1.3 decades on average (at worst 2.8, and 2 too high). That missed our marks for the diffusivities. Any other quantity here is unchecked. In tests, a still finer mesh moved barriers by up to 0.04 eV (3%) in eight cases, harder datasets at 600 eV by up to 0.01 eV (1%) in six, and a self-consistent density by as much in five. The fine mesh's own correction can be 0.2 eV (about 10%), so the path that the coarse one chose may not be quite the lowest. The cell's size wasn't tested. Relaxation volumes come from the coarse mesh, and were up to 12% off for five interstitials, and probably about 20% for copper's vacancy, though one doubtful test gave 50%. A hop that seemed to lie well under the highest had only one single point, which can miss its top.", "host": {"name": "Rh", "structure": "face-centred cubic", "space_group": "Fm-3m (225)", "r²SCAN lattice constants, Å": [3.806, 3.806, 3.806], "r²SCAN bulk modulus, under a uniform stretch with no relaxation, GPa": 282, "supercell": "108 sites, about 11 Å or more from their images"}, "traps": "In r²SCAN, a vacancy binds this guest by 0.60 eV. Such traps lower the effective diffusivity, but not the steady permeation by interstitials.", "values": {"migration barrier in all three dimensions, eV": {"static": {"r²SCAN": 2.18, "r²SCAN+rVV10": 2.24, "PBEsol": 2.34, "RPBE": 2.07}, "with zero-point energies": {"r²SCAN": 2.15, "r²SCAN+rVV10": 2.21, "PBEsol": 2.31, "RPBE": 2.04}}, "agreement": "r²SCAN, r²SCAN+rVV10, PBEsol and RPBE put the lowest static barrier from 2.07 to 2.34 eV, a spread of 12% of r²SCAN's value.", "diffusivity": {"log₁₀ D, with D in m²/s": {"100 °C": {"r²SCAN": -35.9, "r²SCAN+rVV10": -36.8, "PBEsol": -38.1, "RPBE": -34.4}, "400 °C": {"r²SCAN": -22.8, "r²SCAN+rVV10": -23.3, "PBEsol": -24.1, "RPBE": -22.0}, "800 °C": {"r²SCAN": -16.8, "r²SCAN+rVV10": -17.1, "PBEsol": -17.5, "RPBE": -16.2}}, "activation energy at 400 °C, eV": {"r²SCAN": 2.17, "r²SCAN+rVV10": 2.24, "PBEsol": 2.34, "RPBE": 2.06}, "log₁₀ D₀ at 400 °C, with D₀ in m²/s": {"r²SCAN": -6.6, "r²SCAN+rVV10": -6.6, "PBEsol": -6.6, "RPBE": -6.6}}, "log₁₀ of the permeability, in atoms m⁻¹ s⁻¹": {"under B₂H₆ and H₂": {"100 °C": {"r²SCAN": 1.8, "r²SCAN+rVV10": 1.4, "PBEsol": -0.8, "RPBE": 4.8}, "400 °C": {"r²SCAN": 13.2, "r²SCAN+rVV10": 13.0, "PBEsol": 11.7, "RPBE": 14.8}, "800 °C": {"r²SCAN": 18.6, "r²SCAN+rVV10": 18.5, "PBEsol": 17.7, "RPBE": 19.6}}}}, "the lowest form, in r²SCAN": {"form": "The guest lies 1.9 Å from the nearest site, which is one of Rh.", "guest's nearest atoms' distances, Å": {"Rh": [2.03, 2.03, 2.03, 2.03, 2.03, 2.03]}, "guest's Bader charge, e": 0.3, "guest's Bader volume, Å³": 5.2, "quanta of the guest's vibrations, meV": [78, 78, 78], "relaxation volume, Å³": 9.0, "strain energy of the fixed cell, eV": 0.05, "atoms around the guest (x y z from it, Å)": "Rh 0.00 0.00 -2.03; Rh 0.00 0.00 2.03; Rh -2.03 0.00 0.00; Rh 2.03 0.00 0.00; Rh 0.00 -2.03 0.00; Rh 0.00 2.03 0.00; Rh -1.92 -1.92 -1.92; Rh -1.92 1.92 -1.92; Rh 1.92 -1.92 -1.92; Rh 1.92 1.92 -1.92; Rh -1.92 -1.92 1.92; Rh -1.92 1.92 1.92; Rh 1.92 -1.92 1.92; Rh 1.92 1.92 1.92"}, "the highest saddle for travel in all three dimensions, in r²SCAN": {"on a hop in which": "the guest moves 1.64 Å", "form": "The guest lies 1.6 Å from the nearest site, which is one of Rh.", "guest's nearest atoms' distances, Å": {"Rh": [1.89, 1.89, 1.89, 1.97]}, "guest's Bader charge, e": 0.89, "guest's Bader volume, Å³": 4.6, "quanta of the guest's vibrations across the path, meV": [85, 85], "relaxation volume, Å³": 12.3, "strain energy of the fixed cell, eV": 0.09, "atoms around the guest (x y z from it, Å)": "Rh 1.01 -1.01 1.25; Rh -1.25 -1.01 -1.01; Rh 1.01 1.25 -1.01; Rh -1.14 1.14 1.14; Rh 0.85 -0.85 -2.76; Rh 2.76 -0.85 -0.85; Rh 0.85 -2.76 -0.85; Rh -1.06 1.06 -2.77; Rh -1.06 -2.77 1.06; Rh 2.77 1.06 1.06; Rh -1.06 -0.87 2.97; Rh 0.87 1.06 2.97; Rh -2.97 -0.87 1.06; Rh 0.87 2.97 1.06; Rh -1.06 2.97 -0.87; Rh -2.97 1.06 -0.87"}, "path": {"about": "These hops can be repeated without end, with any steps between forms that differ by under 0.35 Å, which are taken to have no barrier and aren't listed. Energies here are r²SCAN's with the quicker settings, which can be 0.1 eV or more off, over form A, which is the lowest. A form with no energy wasn't fully relaxed in DFT, and its shape may be a learned potential's.", "forms": {"A": {"energy, eV": 0.0, "form": "The guest lies 1.9 Å from the nearest site, which is one of Rh.", "guest's nearest atoms' distances, Å": {"Rh": [2.03, 2.03, 2.03, 2.03, 2.03, 2.03]}}, "B": {"energy, eV": null, "form": "The guest lies 1.64 Å from the nearest site, which is one of Rh.", "guest's nearest atoms' distances, Å": {"Rh": [1.9, 1.9, 1.91, 1.91]}}}, "hops": [{"from": "A", "to": "B", "in which": "the guest moves 1.64 Å", "top, eV": 2.19}, {"from": "B", "to": "A", "in which": "the guest moves 1.64 Å", "top, eV": 2.19}]}, "run_times": ["a perfect crystal, relaxed in r²SCAN in VASP, 4 runs (1 to 12 atoms): 52 to 417 s each on 32 vCPUs (AMD EPYC, Intel Xeon).", "a perfect crystal, relaxed in PBEsol in VASP, 3 runs (1 to 12 atoms): 45 to 209 s each on 32 vCPUs (AMD EPYC, Intel Xeon).", "a perfect crystal, relaxed in RPBE in VASP, 3 runs (1 to 12 atoms): 49 to 324 s each on 32 vCPUs (AMD EPYC).", "a perfect crystal, relaxed in r²SCAN+rVV10 in VASP, 3 runs (1 to 12 atoms): 92 to 400 s each on 32 vCPUs (AMD EPYC, Intel Xeon).", "a reference gas, relaxed in r²SCAN in VASP, with its vibrations, 2 runs (2 to 8 atoms): 197 to 926 s each on 16 vCPUs (AMD EPYC).", "a reference gas, relaxed in PBEsol in VASP, with its vibrations, 2 runs (2 to 8 atoms): 195 to 347 s each on 16 vCPUs (AMD EPYC).", "a reference gas, relaxed in RPBE in VASP, with its vibrations, 2 runs (2 to 8 atoms): 90 to 338 s each on 16 vCPUs (AMD EPYC).", "a reference gas, relaxed in r²SCAN+rVV10 in VASP, with its vibrations, 2 runs (2 to 8 atoms): 550 to 2,376 s each on 16 vCPUs (AMD EPYC).", "single points in r²SCAN and r²SCAN+rVV10 in VASP, with Bader charges by critic2, and r²SCAN's levels on the fine mesh, 3 runs (108 to 109 atoms): 3,355 to 4,383 s each on 32 vCPUs (AMD EPYC, Intel Xeon).", "a PBEsol single point in VASP, on the coarse mesh, 3 runs (108 to 109 atoms): 1,023 to 1,451 s each on 16 vCPUs (AMD EPYC).", "a RPBE single point in VASP, on the coarse mesh, 3 runs (108 to 109 atoms): 1,325 to 1,843 s each on 16 vCPUs (AMD EPYC, Intel Xeon).", "a search for forms and paths with the learned potential PET-OMat-S 1.0, which only proposes structures (109 atoms): 419 s on 8 vCPUs (AMD EPYC).", "a search for forms and paths with the learned potential PET-MAD-S 1.6, which only proposes structures (109 atoms): 545 s on 8 vCPUs (Intel Xeon).", "the choice of the next runs, with any further paths from the learned potential PET-OMat-S 1.0, 4 runs: 1 to 3 s each on 4 vCPUs (AMD EPYC).", "a r²SCAN single point in VASP, to screen a proposed structure, 4 runs (109 atoms): 1,056 to 1,547 s each on 16 vCPUs (AMD EPYC).", "a r²SCAN relaxation in VASP, with the guest's force constants (109 atoms): 1,852 s on 32 vCPUs (AMD EPYC).", "a r²SCAN search for a saddle in VASP, with the guest's force constants and a descent to its ends (109 atoms): 6,199 s on 32 vCPUs (AMD EPYC).", "PBEsol single points in VASP, with and without spin, 2 runs (109 atoms): 1,966 to 3,106 s each on 16 vCPUs (AMD EPYC, Intel Xeon)."]}